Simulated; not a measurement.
{"formula": "LaTaSn", "space_group": "P4/nmm", "property": "magnetic ground state among collinear orders", "method": {"name": "r²SCAN", "program": "dft", "known_error": "On metals with no moment on V to Ni or in an f shell in our tests, it told rightly whether a magnet has a net moment or is an antiferromagnet in 4 of 7, gave moments to 7 of 18 that have no magnetic order, and made weak magnets' moments several times too large. Its competing phases and elements may have used any of our builds. Put on one zero, their energies agreed within 0.13 meV per atom in nine of ten, but about one magnetic run in fifty ended in another state."}, "notes": ["The moments are spins alone, and a site's is that within a sphere whose radius is about 0.4 of its atom's shortest bond.", "The values with spin–orbit coupling rest on a further run, with no atom moved and the spins started along c. All the others leave it out.", "The polarisation is averaged over about 0.1 eV.", "r²SCAN can give a metal moments that are too large, or that the real one lacks, and can choose the wrong order."], "caution": "Some of these results are doubtful; see the notes after them.", "values": {"magnetic_order": "ferromagnetic", "kind_of_order_is_decided_in_this_method": true, "net_moment_μB_per_formula_unit": 0.62, "magnetisation_T": 0.091, "site_moments_μB": {"La": 0.23, "Ta": -0.04}, "spin_polarisation_at_fermi_level_percent": 38, "with_spin_orbit": {"sizes_of_spin_moments_μB": {"La": 0.24}, "net_spin_moment_μB_per_formula_unit": 0.62}, "without_it_on_the_same_k_points": {"sizes_of_spin_moments_μB": {"La": 0.24}, "net_spin_moment_μB_per_formula_unit": 0.62}, "list_of_orders": [{"order": "parallel spins", "energy_meV_per_magnetic_atom": 0}, {"order": "spins opposed in all of the La–La pairs at 6.88 Å", "energy_meV_per_magnetic_atom": 5.6}, {"order": "no moments", "energy_meV_per_magnetic_atom": 86}]}, "structure": {"origin_choice": 2, "cell": {"a": 4.259, "c": 8.769}, "sites": [["La", "2c", 0.25, 0.25, 0.3526], ["Ta", "2a", 0.75, 0.25, 0], ["Sn", "2c", 0.25, 0.25, 0.7728]], "relaxed_in": "r²SCAN", "starting_structure": "a guess, made by putting other elements into a known structure and scaling its cell"}, "ground_state": {"method": "r²SCAN", "program": "dft", "energy_above_hull_meV_per_atom": 224}, "notes_on_the_results": {"notes": ["By their coarse meshes of k-points, the list's energies can be several meV off.", "This is the lowest state found from eight collinear starts. The list's distances and energies, per La, are from rougher runs with fewer k-points, on the structure relaxed from parallel spins. With the two compared states relaxed and with the full k-points, the best other state lies 10.0 meV per La higher."]}}